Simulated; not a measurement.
{"series": "Mo in silicides, between the sites", "what_changes": "the host", "about": "These values are gathered from the members' own records, and the series may have further members that aren't given here. A pair of members is compared in the methods that have both. The methods disagree on it if two put it in opposite orders, each by more than any stated margin, and it's otherwise too close to tell if one is within that margin. Signs are counted likewise. A percentage is null where the mean size is within the margin. Agreement between methods doesn't show that they're right.", "quantities": [{"quantity": "the solution energy from the guest's element, in eV", "methods_and_checks": [{"for": ["C49 TiSi₂", "TiSi", "TiSi₂", "Ti₅Si₃", "CoSi₂", "NiSi", "NiSi₂", "Ni₂Si", "Ni₃Si", "ZrSi₂", "NbSi₂", "CsCl-type RuSi", "RhSi", "Pd₂Si", "TaSi₂", "WSi₂", "IrSi"], "about": "Calculated in the DFT code at 0 K, at r²SCAN's structures, which began from a learned potential's search. The other methods are single points. These solution energies haven't been checked against measurements."}, {"for": ["VSi₂", "CoSi"], "about": "The other methods are single points. These solution energies haven't been checked against measurements."}], "members": [{"member": "C49 TiSi₂", "r²SCAN": 3.71, "PBEsol": 3.94, "RPBE": 3.33, "optB86b-vdW": 3.63}, {"member": "TiSi", "note": "In its lowest form the guest has taken a host atom's site, and pushed that atom out.", "r²SCAN": 5.47, "PBEsol": 5.3, "RPBE": 5.03, "optB86b-vdW": 5.22}, {"member": "TiSi₂", "note": "In its lowest form the guest has taken a host atom's site, and pushed that atom out.", "r²SCAN": 2.64, "PBEsol": 2.91, "RPBE": 2.68, "optB86b-vdW": 2.7}, {"member": "Ti₅Si₃", "note": "In its lowest form the guest has taken a host atom's site, and pushed that atom out. Its own record lists a doubt.", "r²SCAN": 2.81, "PBEsol": 2.57, "RPBE": 2.55, "optB86b-vdW": 2.44}, {"member": "VSi₂"}, {"member": "CoSi"}, {"member": "CoSi₂", "r²SCAN": 0.33, "PBEsol": 0.17, "RPBE": 0.22, "optB86b-vdW": 0.33}, {"member": "NiSi", "note": "In its lowest form the guest has taken a host atom's site, and pushed that atom out.", "r²SCAN": 2.12, "PBEsol": 2.19, "RPBE": 1.82, "optB86b-vdW": 2.0}, {"member": "NiSi₂", "r²SCAN": 0.32, "PBEsol": -0.03, "RPBE": 0.03, "optB86b-vdW": 0.1}, {"member": "Ni₂Si", "note": "In its lowest form the guest has taken a host atom's site, and pushed that atom out.", "r²SCAN": 3.89, "PBEsol": 4.04, "RPBE": 3.37, "optB86b-vdW": 3.62}, {"member": "Ni₃Si", "note": "In its lowest form the guest has taken a host atom's site, and pushed that atom out.", "r²SCAN": 4.98, "PBEsol": 4.89, "RPBE": 4.26, "optB86b-vdW": 4.49}, {"member": "ZrSi₂", "r²SCAN": 1.31, "PBEsol": 1.59, "RPBE": 1.34, "optB86b-vdW": 1.51}, {"member": "NbSi₂", "r²SCAN": 4.62, "PBEsol": 4.74, "RPBE": 4.42, "optB86b-vdW": 4.45}, {"member": "CsCl-type RuSi", "note": "In its lowest form the guest has taken a host atom's site, and pushed that atom out.", "r²SCAN": 7.9, "PBEsol": 7.79, "RPBE": 7.14, "optB86b-vdW": 7.29}, {"member": "RhSi", "note": "In its lowest form the guest has taken a host atom's site, and pushed that atom out.", "r²SCAN": 4.25, "PBEsol": 4.28, "RPBE": 3.91, "optB86b-vdW": 4.02}, {"member": "Pd₂Si", "note": "In its lowest form the guest has taken a host atom's site, and pushed that atom out. Its own record lists a doubt.", "r²SCAN": 2.26, "PBEsol": 2.46, "RPBE": 2.04, "optB86b-vdW": 2.27}, {"member": "TaSi₂", "r²SCAN": 5.14, "PBEsol": 5.1, "RPBE": 4.7, "optB86b-vdW": 4.8}, {"member": "WSi₂", "note": "Its own record lists a doubt.", "r²SCAN": 8.2, "PBEsol": 8.11, "RPBE": 7.64, "optB86b-vdW": 7.7}, {"member": "IrSi", "r²SCAN": 3.18, "PBEsol": 3.23, "RPBE": 2.82, "optB86b-vdW": 2.86}]}, {"quantity": "the migration barrier as an interstitial, along the easiest direction, in eV", "methods_and_checks": [{"for": ["C49 TiSi₂", "TiSi", "TiSi₂", "Ti₅Si₃", "CoSi₂", "NiSi", "NiSi₂", "Ni₂Si", "Ni₃Si", "ZrSi₂", "NbSi₂", "CsCl-type RuSi", "RhSi", "Pd₂Si", "TaSi₂", "WSi₂", "IrSi"], "about": "Calculated in the DFT code at 0 K, at r²SCAN's structures, which began from a learned potential's search. The other methods are single points. Interstitials' barriers in compounds haven't been checked against measurements."}, {"for": ["VSi₂", "CoSi"], "about": "The other methods are single points. Interstitials' barriers in compounds haven't been checked against measurements."}], "members": [{"member": "C49 TiSi₂", "r²SCAN": 2.13, "PBEsol": 2.06, "RPBE": 2.13, "optB86b-vdW": 2.13}, {"member": "TiSi", "note": "In its lowest form the guest has taken a host atom's site, and pushed that atom out.", "r²SCAN": 0.78, "PBEsol": 0.76, "RPBE": 0.8, "optB86b-vdW": 0.73}, {"member": "TiSi₂", "note": "In its lowest form the guest has taken a host atom's site, and pushed that atom out.", "r²SCAN": 1.29, "PBEsol": 1.24, "RPBE": 1.17, "optB86b-vdW": 1.2}, {"member": "Ti₅Si₃", "note": "In its lowest form the guest has taken a host atom's site, and pushed that atom out. Its own record lists a doubt.", "r²SCAN": 0.51, "PBEsol": 0.49, "RPBE": 0.6, "optB86b-vdW": 0.52}, {"member": "VSi₂"}, {"member": "CoSi"}, {"member": "CoSi₂", "r²SCAN": 2.86, "PBEsol": 2.83, "RPBE": 2.69, "optB86b-vdW": 2.78}, {"member": "NiSi", "note": "In its lowest form the guest has taken a host atom's site, and pushed that atom out.", "r²SCAN": 3.08, "PBEsol": 2.99, "RPBE": 2.9, "optB86b-vdW": 3.02}, {"member": "NiSi₂", "note": "Its own record lists a doubt.", "r²SCAN": 5.46, "PBEsol": 5.45, "RPBE": 4.95, "optB86b-vdW": 5.11}, {"member": "Ni₂Si", "note": "In its lowest form the guest has taken a host atom's site, and pushed that atom out. Its own record lists a doubt.", "r²SCAN": 2.04, "PBEsol": 1.92, "RPBE": 1.86, "optB86b-vdW": 1.92}, {"member": "Ni₃Si", "note": "In its lowest form the guest has taken a host atom's site, and pushed that atom out.", "r²SCAN": 1.64, "PBEsol": 1.59, "RPBE": 1.34, "optB86b-vdW": 1.42}, {"member": "ZrSi₂", "r²SCAN": 3.24, "PBEsol": 2.99, "RPBE": 3.03, "optB86b-vdW": 3.09}, {"member": "NbSi₂", "r²SCAN": 0.87, "PBEsol": 0.8, "RPBE": 0.83, "optB86b-vdW": 0.87}, {"member": "CsCl-type RuSi", "note": "In its lowest form the guest has taken a host atom's site, and pushed that atom out. Its own record lists a doubt.", "r²SCAN": 1.34, "PBEsol": 1.27, "RPBE": 1.13, "optB86b-vdW": 1.15}, {"member": "RhSi", "note": "In its lowest form the guest has taken a host atom's site, and pushed that atom out.", "r²SCAN": 0.88, "PBEsol": 0.93, "RPBE": 0.86, "optB86b-vdW": 0.9}, {"member": "Pd₂Si", "note": "In its lowest form the guest has taken a host atom's site, and pushed that atom out. Its own record lists a doubt.", "r²SCAN": 1.98, "PBEsol": 2.01, "RPBE": 1.83, "optB86b-vdW": 1.93}, {"member": "TaSi₂", "r²SCAN": 1.11, "PBEsol": 1.1, "RPBE": 1.14, "optB86b-vdW": 1.16}, {"member": "WSi₂", "note": "Its own record lists a doubt.", "r²SCAN": 1.51, "PBEsol": 1.32, "RPBE": 1.38, "optB86b-vdW": 1.37}, {"member": "IrSi", "r²SCAN": 1.5, "PBEsol": 1.48, "RPBE": 1.46, "optB86b-vdW": 1.53}]}]}